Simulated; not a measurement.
{"material": "Ruddlesden–Popper Ca₂TiO₄, stress-free", "wanted": "its energy against competing phases", "series": ["Ruddlesden–Popper A₂TiO₄, stress-free: A changes", "Ruddlesden–Popper Ca₂MO₄, stress-free: M changes", "Ruddlesden–Popper Caₙ₊₁TiₙO₃ₙ₊₁, stress-free: n changes"], "method": "Plane-wave PAW DFT in VASP 6.6.1 (a patched build, r10), at 0 K and without spin, in a neutral periodic cell, Ca₈Ti₄O₁₆. It has a cutoff of 600 eV, mostly the GW potentials, a correction for Pulay stress, and 8 k-points, moved a quarter of a step off Γ. The learned potential PET-MAD searched for distortions from 34 shaken starts, and PBEsol relaxed its lowest 3 minima and went on from the lowest. Each functional relaxed the atoms and the lattice itself, and went on downhill wherever a vibration at Γ was unstable, alone or with a strain, whose stiffness was taken from the learned potential. So only distortions with this cell's period were tried. Each other phase has its own search and relaxations, in a cell and on a k-mesh of its own. HSE06's energies are for the r²SCAN+rVV10 structures, as PBEsol's on a fine k-mesh plus the hybrid's change from it on a coarse one.", "definitions": "A formula unit is that of the undoped host, Ca₂TiO₄, with its share of any added or missing atoms. Energies have no zero-point or thermal part, and no surfaces. A cell's framework is the bonds of the cations on Ti's sites, up to 1.3 times each one's mean length. The cell counts as its phase while it keeps most of the ideal framework's bonds, gains few others, and keeps roughly its shape, so it may be tilted, distorted, or rebuilt around a dopant. Coordinations are Hoppe's effective ones. Other compounds of these elements, which weren't tried, may lie lower.", "known_errors": ["These energies have no check against measurements for such oxides.", "In four cases, finer k-meshes moved these energies by up to 1.5 meV per formula unit (6% of that difference), and HSE06's by up to 4 meV (1% of that one).", "The learned potential slightly favours polar forms. Of the first 135 cells that were searched again from another seed, two ended lower, by 1 and 4 meV per formula unit. "], "a_formula_unit_could_split_into": {"perovskite CaTiO₃": 1.0, "rock-salt CaO": 1.0}, "its energy over the compounds into which it could split, in meV per formula unit": {"r²SCAN+rVV10": 165.8, "PBEsol": 122.6, "LDA": 179.0, "HSE06": 91.2, "methods_agree_on_the_sign": "yes"}, "each_phase_in_r²SCAN+rVV10": {"Ruddlesden–Popper": {"space_group": "Pbca", "a_b_c_A": [3.802, 3.802, 11.886], "volume_per_formula_unit_A3": 85.9, "mean_bond_A_and_coordination": {"Ca": [2.409, 6.0], "Ti": [1.947, 6.0]}, "framework's_bonds": {"ideal": 24, "lost": 0, "new": 0}, "largest_shift_from_an_ideal_site_A": 0.37, "HSE06_gap_eV": 4.02}, "perovskite CaTiO₃": {"space_group": "Pnma", "a_b_c_A": [3.813, 3.813, 3.802], "volume_per_formula_unit_A3": 55.25, "mean_bond_A_and_coordination": {"Ca": [2.462, 7.7], "Ti": [1.953, 6.0]}, "framework's_bonds": {"ideal": 24, "lost": 0, "new": 0}, "largest_shift_from_an_ideal_site_A": 0.44, "HSE06_gap_eV": 3.97}, "rock-salt CaO": {"space_group": "Fm-3m", "a_b_c_A": [4.777, 4.777, 4.777], "volume_per_formula_unit_A3": 27.25, "mean_bond_A_and_coordination": {"Ca": [2.388, 6.0]}, "framework's_bonds": {"ideal": 48, "lost": 0, "new": 0}, "largest_shift_from_an_ideal_site_A": 0.0, "HSE06_gap_eV": 5.34}}, "run_times": ["a search with the learned potential PET-MAD, 3 runs (16 to 28 atoms): 34 to 93 s each on 16 vCPUs (AMD EPYC).", "PBEsol relaxation in VASP, 8 runs (16 to 28 atoms): 96 to 352 s each on 16 vCPUs (AMD EPYC, Intel Xeon).", "PBEsol forces on displaced atoms in VASP, 5 runs (16 to 28 atoms): 248 to 1,317 s each on 16 vCPUs (AMD EPYC).", "r²SCAN+rVV10 relaxation in VASP, 3 runs (16 to 28 atoms): 630 to 951 s each on 16 vCPUs (AMD EPYC).", "PBEsol permittivity and Born charges by perturbation theory in VASP, 4 runs (16 to 28 atoms): 528 to 1,285 s each on 16 vCPUs (AMD EPYC, Intel Xeon).", "r²SCAN+rVV10 forces on displaced atoms in VASP, 7 runs (16 to 28 atoms): 498 to 1,077 s each on 16 vCPUs (AMD EPYC, Intel Xeon).", "r²SCAN+rVV10 relaxation under constant forces in VASP (28 atoms): 1,196 s on 16 vCPUs (AMD EPYC).", "r²SCAN+rVV10 levels on a fine mesh in VASP (28 atoms): 439 s on 16 vCPUs (AMD EPYC).", "PBEsol relaxation under constant forces in VASP (28 atoms): 276 s on 16 vCPUs (AMD EPYC).", "PBEsol levels on a fine mesh in VASP, 4 runs (16 to 28 atoms): 107 to 304 s each on 16 vCPUs (AMD EPYC, Intel Xeon).", "LDA relaxation in VASP, 3 runs (16 to 28 atoms): 141 to 285 s each on 16 vCPUs (AMD EPYC).", "LDA forces on displaced atoms in VASP, 4 runs (16 to 28 atoms): 131 to 834 s each on 16 vCPUs (AMD EPYC).", "LDA permittivity and Born charges by perturbation theory in VASP (28 atoms): 1,126 s on 16 vCPUs (Intel Xeon).", "LDA relaxation under constant forces in VASP (28 atoms): 108 s on 16 vCPUs (Intel Xeon).", "LDA levels on a fine mesh in VASP (28 atoms): 125 s on 16 vCPUs (Intel Xeon).", "HSE06 single point in VASP, 3 runs (16 to 28 atoms): 238 to 1,084 s each on 32 vCPUs (AMD EPYC, Intel Xeon).", "dielectric-dependent hybrid single point in VASP (28 atoms): 1,064 s on 32 vCPUs (AMD EPYC)."]}